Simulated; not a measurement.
{"property": "how strain changes a point defect's energies", "host": "orthorhombic Si2N2O", "formula": "Si2N2O", "defect": "F on a site of O paired with F on a site of O", "symbol": "F_O–F_O", "method": "Plane-wave PAW DFT, in a supercell of 160 sites with one k-point away from Γ, Gaussian smearing of 0.01 eV and no symmetry, at 0 K and without vibrations, dispersion or spin–orbit coupling. Each charge starts from its own lowest site, structure and spin, which a search of many sites, rebonded shapes and random moves had found in r²SCAN and HSE06, without strain and with an older build. HSE06 relaxed the atoms to 0.005 eV/Å without strain, and to 0.01 at each strain of the series. DD-r²SCAN and r²SCAN each moved the atoms again, without strain. Each method has its own lattice and elastic constants, and its cutoff's middle is 510 eV in HSE06, 570 eV in DD-r²SCAN and 570 eV in r²SCAN. DD-r²SCAN is a dielectric-dependent global hybrid on r²SCAN, whose 31.1% of exact exchange is the inverse of r²SCAN's optical permittivity. Each relaxed cell was searched for lower electronic states. A strained one starts from the unstrained structure and magnetic order, so another form may come lower under strain. Dipoles come from the stress less the perfect supercell's, averaged over the defect's own symmetry. Charged formation energies have Kumagai and Oba's correction, with r²SCAN's static permittivity and its slope in the strain. Their dipoles take the band edge's own slope, in place of the program's estimated offset.", "known_error": "Against measurements, and as a share of their mean size, HSE06 missed the volumes of 12 dopants in Si, Ge, GaAs and diamond by 20% on average, the pressure shifts of 16 levels in Si, Ge, GaAs and InP by 19%, and the traceless dipoles of 6 defects in Si and diamond by 26%, with every clear sign right. Most of those levels' shifts are largely the band's own. No other host was checked, and so no oxide or nitride.", "definitions": "Strain and stress are positive in tension. The conventional cell's a lies along x and its b in the plane of x and y, and tensors are listed as xx, yy, zz, yz, xz and xy. The elastic dipole is minus the formation energy's slope in the strain, with the atoms' chemical potentials fixed. The relaxation volume is that energy's slope in the pressure, where 1 Å³ is 6.24 meV/GPa. It's the crystal's change of volume at a fixed number of sites. An atom's listed neighbours are only its nearest, and may leave out bonds that are over about a tenth longer. A charged defect's values depend on where its electrons go, and have the Fermi level tied to the valence band's top unless they name the conduction band. Where a strain splits either edge, dipoles and slopes take its mean, while the series takes the highest valence state and the lowest conduction one. Under biaxial strain the crystal is a film on the named plane with a free face, and under uniaxial stress a bar along the named direction with free sides, both by linear elasticity. The values hold only for the printed form and its copies under the host's symmetry. Any form on an unlike site or along an unlike bond wasn't strained, though it can lie close in energy and have slopes of the other sign.", "notes": ["At the charge +2: In the search this pair lay above its separated parts at every Fermi level, so it isn't bound, and would last only while they can't move.", "At the charge -2: In the search this pair lay above its separated parts at every Fermi level, so it isn't bound, and would last only while they can't move."], "host_crystal": {"space_group": "Cmc2_1", "a_b_c_Å": {"HSE06": [8.887, 5.506, 4.857], "DD-r²SCAN": [8.832, 5.474, 4.829], "r²SCAN": [8.885, 5.501, 4.856]}, "volume_per_atom_Å3": {"HSE06": 11.88, "DD-r²SCAN": 11.67, "r²SCAN": 11.87}, "bulk_modulus_GPa": {"HSE06": 143, "DD-r²SCAN": 147, "r²SCAN": 134}, "elastic_constants_in_HSE06_GPa": {"C11": 337, "C12": 91, "C13": 59, "C22": 260, "C23": 39, "C33": 337, "C44": 143, "C55": 64, "C66": 80}, "band_gap_eV": {"HSE06": 6.59, "DD-r²SCAN": 8.2, "r²SCAN": 5.63}, "gap_under_pressure_meV_per_GPa": {"HSE06": 57.8, "DD-r²SCAN": 63.2, "r²SCAN": 66.4}, "dipole_to_add_per_unit_charge_for_the_conduction_band_in_HSE06_eV": [11.1, 5.8, 9.1, 0.0, 0.0, 0.0]}, "states": [{"charge": 2, "net_spin_μB": 0, "structure_in_HSE06": {"point_group_within_0.1_Å": "m", "in_words": "One F has 2 Si at 1.78 Å, and lies on a site of O, which in the perfect crystal has 2 neighbours at a mean 1.62 Å. One F has 2 Si at 1.78 to 1.79 Å, and lies on a site of O, which in the perfect crystal has 2 neighbours at a mean 1.62 Å.", "nearest_atoms_Å": ["F 0.00 -1.63 1.21", "F 0.00 1.67 -1.21", "Si -1.74 1.99 -1.00", "Si 1.74 1.99 -1.00", "Si -1.74 -1.95 1.44", "Si 1.74 -1.95 1.44"]}, "Bader_charges_and_volumes_in_HSE06": "F -0.93 e and 14.4 Å³; F -0.93 e and 14.4 Å³; the perfect host's N -2.39 e and 17.4 Å³; the perfect host's O -1.69 e and 17.7 Å³; the perfect host's Si +3.24 e and 3.0 Å³", "elastic_dipole_eV": {"HSE06": [-8.8, 3.2, -0.6, -0.1, 0.0, 0.0], "DD-r²SCAN": [-10.8, 2.8, -0.9, -0.1, 0.0, 0.0], "r²SCAN": [-9.7, 2.0, -1.2, -0.1, 0.0, 0.0]}, "relaxation_volume_Å3": {"HSE06": -1.3, "DD-r²SCAN": -2.0, "r²SCAN": -2.5}, "relaxation_volume_with_the_Fermi_level_at_the_conduction_band_Å3": {"HSE06": 17.3, "DD-r²SCAN": 18.2, "r²SCAN": 18.8}, "slopes_of_the_formation_energy": {"meV_per_%_of_biaxial_strain": {"(0 0 1)": {"HSE06": 55, "DD-r²SCAN": 78, "r²SCAN": 74}}, "meV_per_%_of_strain_under_uniaxial_stress": {"[1 0 0]": {"HSE06": 98, "DD-r²SCAN": 116, "r²SCAN": 101}}}}, {"charge": 0, "net_spin_μB": 0, "structure_in_HSE06": {"point_group_within_0.1_Å": "1", "in_words": "One F lies between the sites, with 1 Si at 1.73 Å. One F has 2 Si at 1.76 to 1.81 Å, and lies on a site of O, which in the perfect crystal has 2 neighbours at a mean 1.62 Å. A site of O, which in the perfect crystal has 2 neighbours at a mean 1.62 Å, is empty, with 1 Si at 1.20 Å and 1 Si at 1.37 Å from its middle. The host's other largest moves are Si by 0.49 Å.", "nearest_atoms_Å": ["F -0.21 1.66 1.34", "F 0.12 -1.94 -1.90", "Si -1.05 0.23 0.88", "Si 1.40 -0.03 0.79", "Si 1.83 -1.64 -1.63", "Si -1.64 -1.60 -1.57"]}, "Bader_charges_and_volumes_in_HSE06": "F -0.90 e and 13.6 Å³; F -0.93 e and 14.4 Å³", "elastic_dipole_eV": {"HSE06": [-14.1, -1.4, 0.2, 1.1, -0.3, -3.0], "DD-r²SCAN": [-15.3, -1.5, 0.3, 1.1, -0.3, -3.2], "r²SCAN": [-13.7, -0.5, 0.8, 1.2, -0.2, -3.1]}, "relaxation_volume_Å3": {"HSE06": -4.6, "DD-r²SCAN": -4.8, "r²SCAN": -4.3}, "slopes_of_the_formation_energy": {"meV_per_%_of_biaxial_strain": {"(0 0 1)": {"HSE06": 156, "DD-r²SCAN": 168, "r²SCAN": 144}}, "meV_per_%_of_strain_under_uniaxial_stress": {"[1 0 0]": {"HSE06": 136, "DD-r²SCAN": 148, "r²SCAN": 136}}}}, {"charge": -2, "net_spin_μB": 0, "structure_in_HSE06": {"point_group_within_0.1_Å": "1", "in_words": "One F lies between the sites, with 1 Si at 1.73 Å. One F lies between the sites, with 1 Si at 1.77 Å. A site of O, which in the perfect crystal has 2 neighbours at a mean 1.62 Å, is empty, with 1 Si at 1.19 Å and 1 Si at 1.39 Å from its middle. A site of O, which in the perfect crystal has 2 neighbours at a mean 1.62 Å, is empty, with 1 Si at 1.19 Å and 1 Si at 1.38 Å from its middle. The host's other largest moves are Si by 0.49 Å and Si by 0.47 Å.", "nearest_atoms_Å": ["F 0.30 -0.28 1.71", "F -0.28 0.28 -0.90", "Si -1.15 1.76 -1.32", "Si 1.13 -1.69 1.13", "Si 1.30 2.01 -1.39", "Si -1.34 -1.94 1.02"]}, "Bader_charges_and_volumes_in_HSE06": "F -0.90 e and 12.8 Å³; F -0.91 e and 13.2 Å³", "elastic_dipole_eV": {"HSE06": [-17.9, -7.3, 0.4, -0.5, 0.5, 6.3], "DD-r²SCAN": [-18.3, -7.1, 0.7, -0.5, 0.5, 6.8], "r²SCAN": [-16.4, -4.6, 2.1, -0.5, 0.5, 6.3]}, "relaxation_volume_Å3": {"HSE06": -8.3, "DD-r²SCAN": -8.1, "r²SCAN": -6.7}, "relaxation_volume_with_the_Fermi_level_at_the_conduction_band_Å3": {"HSE06": -26.9, "DD-r²SCAN": -28.3, "r²SCAN": -28.0}, "slopes_of_the_formation_energy": {"meV_per_%_of_biaxial_strain": {"(0 0 1)": {"HSE06": 253, "DD-r²SCAN": 256, "r²SCAN": 216}}, "meV_per_%_of_strain_under_uniaxial_stress": {"[1 0 0]": {"HSE06": 156, "DD-r²SCAN": 161, "r²SCAN": 153}}}}], "levels": [{"transition": "(+2/0)", "notes": ["These charges' lowest forms are different centres, on unlike sites, along unlike axes or with their parts exchanged. So this level and its shifts hold only if the defect can move from one to the other."], "above_the_valence_band_eV": {"HSE06": 3.29, "DD-r²SCAN": 4.25, "r²SCAN": 2.6}, "growth_of_its_distance_from_the_valence_band_meV_per_GPa": {"HSE06": -10, "DD-r²SCAN": -9, "r²SCAN": -6}, "growth_of_its_distance_from_the_conduction_band_meV_per_GPa": {"HSE06": 68, "DD-r²SCAN": 72, "r²SCAN": 72}}, {"transition": "(0/-2)", "notes": ["These charges' lowest forms are different centres, on unlike sites, along unlike axes or with their parts exchanged. So this level and its shifts hold only if the defect can move from one to the other."], "above_the_valence_band_eV": {"HSE06": 4.47, "DD-r²SCAN": 5.45, "r²SCAN": 3.76}, "growth_of_its_distance_from_the_valence_band_meV_per_GPa": {"HSE06": -12, "DD-r²SCAN": -10, "r²SCAN": -8}, "growth_of_its_distance_from_the_conduction_band_meV_per_GPa": {"HSE06": 69, "DD-r²SCAN": 73, "r²SCAN": 74}}], "agreement_of_the_methods": "Each of the defect's volumes and slopes has 3 methods. Of the 15 that aren't close to zero, they agree on every sign, and their range is a median 14% of the largest size. They agree on the order of the charges' volumes.", "series_in_HSE06": {"hydrostatic_pressure": {"volume_change_%": [-1.5, 0.0, 1.5], "pressure_GPa": [2.08, 0.0, -2.21], "band_gap_eV": [6.716, 6.587, 6.467], "charge_+2": {"change_in_formation_energy_meV": [-26, 0, 0], "the_same_at_the_conduction_band_meV": [231, 0, -240], "mean_distance_from_F_to_its_2_nearest_Si_Å": [1.776, 1.785, 1.796]}, "charge_0": {"change_in_formation_energy_meV": [-59, 0, 64], "mean_distance_from_F_to_its_1_nearest_Si_Å": [1.733, 1.73, 1.725], "mean_distance_from_F_to_its_2_nearest_Si_Å": [1.778, 1.787, 1.797]}, "charge_-2": {"change_in_formation_energy_meV": [-96, 0, 124], "mean_distance_from_F_to_its_1_nearest_Si_Å": [1.756, 1.75, 1.743]}, "(+2/0)_between_different_centres_above_the_valence_band_eV": [3.276, 3.292, 3.324], "(0/-2)_between_different_centres_above_the_valence_band_eV": [4.446, 4.465, 4.495]}, "biaxial_strain_on_(0 0 1)": {"strain_%": [-2.0, -1.0, 0.0, 1.0, 2.0], "stress_GPa": [-6.86, -3.59, 0.0, 3.87, 7.85], "volume_change_per_unit_strain": 1.71, "band_gap_eV": [6.892, 6.735, 6.587, 6.447, 6.306], "rise_of_the_valence_top_beyond_its_mean_slope_meV": [-27, -7, 0, -6, -22], "charge_+2": {"change_in_formation_energy_meV": [-218, -81, 0, 20, -12], "the_same_at_the_conduction_band_meV": [392, 214, 0, -261, -575], "mean_distance_from_F_to_its_2_nearest_Si_Å": [1.757, 1.769, 1.785, 1.804, 1.824]}, "charge_0": {"change_in_formation_energy_meV": [-305, -157, 0, 147, 262], "mean_distance_from_F_to_its_1_nearest_Si_Å": [1.742, 1.738, 1.73, 1.72, 1.706], "mean_distance_from_F_to_its_2_nearest_Si_Å": [1.76, 1.772, 1.787, 1.806, 1.83]}, "charge_-2": {"change_in_formation_energy_meV": [-404, -233, 0, 258, 500], "mean_distance_from_F_to_its_1_nearest_Si_Å": [1.772, 1.761, 1.75, 1.736, 1.723]}, "(+2/0)_between_different_centres_above_the_valence_band_eV": [3.249, 3.254, 3.292, 3.356, 3.43], "(0/-2)_between_different_centres_above_the_valence_band_eV": [4.415, 4.428, 4.465, 4.521, 4.584]}, "uniaxial_stress_along_[1 0 0]": {"strain_%": [-1.0, 0.0, 1.0], "stress_GPa": [-2.97, 0.0, 3.0], "volume_change_per_unit_strain": 0.53, "band_gap_eV": [6.659, 6.587, 6.501], "charge_+2": {"change_in_formation_energy_meV": [-101, 0, 91], "the_same_at_the_conduction_band_meV": [42, 0, -81], "mean_distance_from_F_to_its_2_nearest_Si_Å": [1.773, 1.785, 1.797]}, "charge_0": {"change_in_formation_energy_meV": [-143, 0, 130], "mean_distance_from_F_to_its_1_nearest_Si_Å": [1.738, 1.73, 1.722], "mean_distance_from_F_to_its_2_nearest_Si_Å": [1.776, 1.787, 1.799]}, "charge_-2": {"change_in_formation_energy_meV": [-164, 0, 148], "mean_distance_from_F_to_its_1_nearest_Si_Å": [1.76, 1.75, 1.74]}, "(+2/0)_between_different_centres_above_the_valence_band_eV": [3.272, 3.292, 3.311], "(0/-2)_between_different_centres_above_the_valence_band_eV": [4.455, 4.465, 4.474]}}, "run_times": ["HSE06 relaxation and search for lower states of the perfect supercell, in the DFT code (160 atoms): 24 s on one H200.", "HSE06 relaxation and search for lower states, in the DFT code, 3 runs (160 atoms): 25 to 32 s each on one H100.", "HSE06 relaxations and searches for lower states under strain of the perfect supercell, in the DFT code, 3 runs (160 atoms): 44 to 80 s each on one H200.", "HSE06 relaxations and searches for lower states under strain, in the DFT code, 3 runs (160 atoms): 149 to 151 s each on one H100.", "DD-r²SCAN relaxation and search for lower states of the perfect supercell, in the DFT code (160 atoms): 47 s on one H200.", "DD-r²SCAN relaxation and search for lower states, in the DFT code, 3 runs (160 atoms): 34 to 42 s each on one H100.", "r²SCAN relaxation and search for lower states of the perfect supercell, in the DFT code (160 atoms): 101 s on 8 vCPUs (AMD EPYC).", "r²SCAN relaxation and search for lower states, in the DFT code, 3 runs (160 atoms): 114 to 181 s each on 8 vCPUs (AMD EPYC, AMD EPYC 9755, Intel Xeon)."]}